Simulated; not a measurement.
{"series": "Pairs of Ti on a site of Ga with a defect on a site of Ga in β-Ga2O3, at the charge 0", "what_changes": "the partner", "about": "These values are gathered from the members' own records, and the series may have further members that aren't given here. A pair of members is compared in the methods that have both. The methods disagree on it if two put it in opposite orders, each by more than any stated margin, and it's otherwise too close to tell if one is within that margin. Signs are counted likewise. A percentage is null where the mean size is within the margin. Agreement between methods doesn't show that they're right.", "quantities": [{"quantity": "the relaxation volume, in Å³", "methods_and_checks": ["Plane-wave PAW DFT, from supercells' stresses, with each method on its own lattice. Against measurements, and as a share of their mean size, HSE06 missed the volumes of 12 dopants in Si, Ge, GaAs and diamond by 20% on average, the pressure shifts of 16 levels in Si, Ge, GaAs and InP by 19%, and the traceless dipoles of 6 defects in Si and diamond by 26%, with every clear sign right. Most of those levels' shifts are largely the band's own. No other host was checked, and so no oxide or nitride."], "members": [{"member": "Be on a site of Ga", "HSE06": -6.6, "DD-r²SCAN": -6.1, "r²SCAN": -6.4}, {"member": "Ca on a site of Ga", "HSE06": 13.3, "DD-r²SCAN": 13.4, "r²SCAN": 13.4, "HSEsol": 12.8}, {"member": "Li on a site of Ga", "HSE06": 2.9, "DD-r²SCAN": 2.9, "r²SCAN": 2.7}, {"member": "Zn on a site of Ga", "HSE06": 4.7, "DD-r²SCAN": 4.8, "r²SCAN": 4.7}, {"member": "a vacancy of Ga", "HSE06": -3.2, "DD-r²SCAN": -3.1, "r²SCAN": -3.4}], "agreement": {"margin": 0.7, "all methods": {"on_each_member's_sign": {"agree": 5, "disagree": 0}, "on_each_pair's_order": {"agree": 10, "disagree": 0}}, "DD-r²SCAN against HSE06": {"on_each_member's_sign": {"agree": 5, "disagree": 0}, "on_each_pair's_order": {"agree": 10, "disagree": 0}, "mean_difference": 0.16, "mean_absolute_difference_as_percent_of_the_mean_size": 2.6, "mean_absolute_difference_in_changes_between_members_as_percent_of_their_mean_size": 2.1}, "r²SCAN against HSE06": {"on_each_member's_sign": {"agree": 5, "disagree": 0}, "on_each_pair's_order": {"agree": 10, "disagree": 0}, "mean_difference": -0.02, "mean_absolute_difference_as_percent_of_the_mean_size": 2.3, "mean_absolute_difference_in_changes_between_members_as_percent_of_their_mean_size": 2.3}}}]}